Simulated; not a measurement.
{"series": "Adsorption of water and the alcohols, ROH, on bare rutile TiO₂(110)", "what_changes": "the group R", "about": "These values are gathered from the members' own records, and the series may have further members that aren't given here. A pair of members is compared in the methods that have both. The methods disagree on it if two put it in opposite orders, each by more than any stated margin, and it's otherwise too close to tell if one is within that margin. Signs are counted likewise. A percentage is null where the mean size is within the margin. Agreement between methods doesn't show that they're right.", "quantities": [{"quantity": "adsorption energy, in eV", "methods_and_checks": ["Plane-wave PAW DFT, with one adsorbate in a periodic slab's cell. A learned potential proposed the poses, r²SCAN+rVV10 relaxed the best, and the other functionals took its lowest structure, which they relaxed again on metals and left as it was elsewhere, so another form may be lower in them. Each value is for the lowest structure found in which the adsorbate stays whole, counted from the clean slab and the free adsorbate, and is negative for binding. A member that reacted in every start, or in effect in its lowest structure, is missing. Reactions weren't searched for and no barrier was calculated, so a member with no remark on a lower product may be only metastable too. Members can also differ in their cell, as each one's coverage shows, and unlike surfaces in their slab's thickness and in how fully they're ended."], "members": [{"member": "H2O", "note": "0.9 per nm²; O bonded to the surface's Ti at 2.19 Å, hydrogen-bonded", "r²SCAN+rVV10": -1.13, "rev-vdW-DF2": -0.97, "RPBE-D3": -0.85, "HSE06-D3": -1.06, "ωB97M-V": -1.11}, {"member": "MeOH", "note": "0.9 per nm²; O bonded to the surface's Ti at 2.15 Å, hydrogen-bonded", "r²SCAN+rVV10": -1.38, "rev-vdW-DF2": -1.21, "RPBE-D3": -1.1, "HSE06-D3": -1.32, "ωB97M-V": -1.37}, {"member": "EtOH", "note": "0.9 per nm²; O bonded to the surface's Ti at 2.14 Å, hydrogen-bonded", "r²SCAN+rVV10": -1.47, "rev-vdW-DF2": -1.28, "RPBE-D3": -1.19, "HSE06-D3": -1.46, "ωB97M-V": -1.5}, {"member": "iPrOH", "note": "0.9 per nm²; O bonded to the surface's Ti at 2.13 Å, hydrogen-bonded", "r²SCAN+rVV10": -1.51, "rev-vdW-DF2": -1.31, "RPBE-D3": -1.24, "HSE06-D3": -1.52, "ωB97M-V": -1.55}], "agreement": {"margin": 0.05, "all methods": {"on_each_member's_sign": {"agree": 4, "disagree": 0}, "on_each_pair's_order": {"agree": 5, "disagree": 0, "too_close_to_tell": 1}}, "rev-vdW-DF2 against r²SCAN+rVV10": {"on_each_member's_sign": {"agree": 4, "disagree": 0}, "on_each_pair's_order": {"agree": 5, "disagree": 0, "too_close_to_tell": 1}, "mean_difference": 0.18, "mean_absolute_difference_as_percent_of_the_mean_size": 13.1, "mean_absolute_difference_in_changes_between_members_as_percent_of_their_mean_size": 11.4}, "RPBE-D3 against r²SCAN+rVV10": {"on_each_member's_sign": {"agree": 4, "disagree": 0}, "on_each_pair's_order": {"agree": 5, "disagree": 0, "too_close_to_tell": 1}, "mean_difference": 0.277, "mean_absolute_difference_as_percent_of_the_mean_size": 20.2, "mean_absolute_difference_in_changes_between_members_as_percent_of_their_mean_size": 2.4}, "HSE06-D3 against r²SCAN+rVV10": {"on_each_member's_sign": {"agree": 4, "disagree": 0}, "on_each_pair's_order": {"agree": 5, "disagree": 0, "too_close_to_tell": 1}, "mean_difference": 0.0325, "mean_absolute_difference_as_percent_of_the_mean_size": 2.7, "mean_absolute_difference_in_changes_between_members_as_percent_of_their_mean_size": 23.6}, "ωB97M-V against r²SCAN+rVV10": {"on_each_member's_sign": {"agree": 4, "disagree": 0}, "on_each_pair's_order": {"agree": 5, "disagree": 0, "too_close_to_tell": 1}, "mean_difference": -0.01, "mean_absolute_difference_as_percent_of_the_mean_size": 1.8, "mean_absolute_difference_in_changes_between_members_as_percent_of_their_mean_size": 17.9}}}]}